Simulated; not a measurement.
{"formula": "AsTe", "space_group": "P-3m1", "property": "Bader charges", "method": {"name": "r²SCAN+rVV10, with Bader's analysis of the density", "program": "our DFT code", "known_error": "In our tests on over 100 crystals, our DFT code's and VASP's mean charges of an element differed by 0.01 e in the median, and by about 0.3 e at most, in perchlorates, where our DFT code's match a calculation with all the electrons."}, "notes": ["Sites are numbered by element in the order of the structure's list, and are given only where an element's atoms differ by 0.05 e or more.", "A Bader charge is not an oxidation state: in a salt it's usually smaller, and in an alloy it also counts how the atoms share the space.", "Our own script averages the atoms' charges, and gives any maximum of the density on a bond between two like atoms of a non-metal or metalloid to those atoms.", "Electrons between the atoms, as in an electride, count as an atom's unless the density has a maximum there.", "The values leave out spin–orbit coupling."], "values": {"mean_charges_e": {"As": 0.11, "Te": -0.11}, "charges_of_unlike_sites_e": {"As1": 0.19, "As2": 0.17, "As3": -0.02, "Te1": -0.05, "Te2": -0.09, "Te3": -0.19}, "mean_basin_volumes_Å3": {"As": 21.7, "Te": 31.8}}, "structure": {"cell": {"a": 4.015, "c": 22.981}, "sites": [["As", "2c", 0, 0, 0.1373], ["As", "2d", "1/3", "2/3", 0.2993], ["As", "2d", "1/3", "2/3", 0.5265], ["Te", "2c", 0, 0, 0.369], ["Te", "2d", "1/3", "2/3", 0.0676], ["Te", "2d", "1/3", "2/3", 0.7819]], "relaxed_in": "r²SCAN+rVV10", "starting_structure": "a guess, made by putting other elements into another crystal's structure, and relaxing or resizing it with learned potentials"}, "ground_state": {"method": "r²SCAN+rVV10", "program": "our DFT code", "energy_above_hull_meV_per_atom": 37, "magnetic_order": "none"}, "run_times": {"this_property": ["Our DFT code, r²SCAN+rVV10 single point with Bader charges (12 atoms, 288 k-points): 14 s on 16 vCPUs (AMD EPYC)."]}}